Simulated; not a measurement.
{"reaction": "BCl3 + Zn(C2H5)2 → BCl2CH2CH3 + Zn(C2H5)Cl", "what": "Exchange of ligands in the gas: Cl on B changes places with C2H5 on the Zn of Zn(C2H5)2.", "about": "One reaction of two uncharged molecules in the gas. The first is a precursor for atomic layer or chemical vapour deposition, a fragment of one or the product of its earlier exchanges, and the other a co-reactant, etchant, by-product or radical that it may meet. Such reactions run where doses overlap, and are only analogues of those on a surface. The reaction was listed by rule, so the same pair may react faster in another way, and its molecules may never have been made. Each is taken as a monomer, though some, such as BH3 and many of Al's, dimerise. Formulas show which atoms are joined, and no multiple bonds.", "method": {"program": "PySCF 2.15.1, in Gaussian basis sets with density fitting. Elements beyond Kr have scalar-relativistic core potentials, and lighter ones no relativity.", "search": "The learned potential OrbMol-v2 searched each molecule's shapes, conformers and spins. It sought the path from random guesses with the bonds half made, and by drawing the free molecules together, and followed each saddle down on both sides. Isomers of one complex are taken to interconvert freely.", "structures": "The lowest few forms of each molecule and the lowest path's saddles were relaxed in ωB97X-D3(BJ), in def2-TZVP with def2-SVP on C and H. So were that path's intermediates, and the reactants' complex and the deepest one where the potential binds them by over 34 kJ/mol, in one whole spin. That functional also gave the harmonic vibrations (by finite differences), the dipoles, the Mayer bond orders and the Hirshfeld charges, whose free atoms are spherical, spin-restricted Hartree–Fock ones.", "energies": "Single points on those structures in def2-TZVPD, with no counterpoise correction. ωB97M-V is the main method, and each molecule has the spin that is lowest in it. Open shells are unrestricted, and so is a singlet saddle, pair's complex or molecule with a partly filled d shell, where ωB97X-D3(BJ) finds that lower. Those states were tested for stability only in that functional, from which the others start. The d⁰ molecules of Cr, Ru and Os were tested too, unless a doubt says otherwise, but are taken as open shells only where all four functionals prefer that by 8 kJ/mol or more, since exact exchange favours it. Other singlet molecules are restricted and untested. r²SCAN has no exact exchange, and usually puts barriers too low. Spin–orbit coupling is left out, but for the levels of free O, OH and halogen atoms, which are from separate first-order PBE0 runs in our DFT code.", "CCSD(T)": "On restricted Hartree–Fock orbitals with a frozen core, in def2-TZVPP, plus MP2's change on going to def2-QZVPP. It isn't extrapolated to a complete basis. Transition metals' outer s and p shells, and the d shells of Ga to Br and In to I, are correlated in these valence bases with no counterpoise correction, which overbinds their saddles and complexes (by up to 26 kJ/mol, or 39%, in a few tests in MP2).", "thermal_terms": "Ideal gases at 1 bar, of rigid rotors with unscaled harmonic vibrations, each in one conformer. The entropy of modes under about 100 cm⁻¹ is damped by Grimme's formula. All the methods share these terms.", "rates": "Transition-state theory from the free reactants over each saddle, with Eckart's tunnelling. That is in series with their meeting, as hard spheres 5 Å across, and with the products' parting, by detailed balance with such a meeting (or for a single product, with its falling apart at kT/h). They're forward rates, in the limit of high pressure, with any complex in a steady state. An error of 10 kJ/mol changes one eightfold at 300 °C. The shared entropies' error can be tenfold too, and isn't in the spread."}, "known_errors": ["Against measurements on small molecules, ωB97M-V missed three of our five marks. Its reaction enthalpies are off by 7 kJ/mol on average (8%) in 27 cases with no transition metal, which passed, and by 20 (24%) in 14 with one, which missed. Its 16 rates of abstraction are off threefold on average, which passed. Its 12 other rates are off twentyfold, and their changes between like cases by 106%, which missed. The worst are its only two of transition metals: Ti(NMe2)4 with NH3 is ten million times too slow, for no known reason, and Fe(CO)4 with H2, which changes spin, 20,000 times too fast. Its 20 activation energies are off by 7 kJ/mol (42%), which missed. In that order CCSD(T), which lacks that Ti case, is off by 6%, 16%, elevenfold, eightfold and 21%. Four more cases have no calculated rate. Nearly all the rates are of silanes and germanes, and none is of Mo, W, Ru, Rh or Ir, nor of an exchange between centres, a silylation, an addition to an oxo or a transfer of O.", "In 47 random cases with a rate, most of them small, a separate search from other random starts gave one over ten times higher in 1 (2%), by 300,000 times, and over ten times lower in 2.", "DFT refines only the potential's lowest saddle for a stage, unless that fails. "], "molecules": {"BCl3": {"spin": "singlet", "reacting_bonds": ["B–Cl 1.74 Å, order 1.33"], "charges_e": ["B +0.16"], "dipole_D": 0.0, "symmetry_number": 6}, "Zn(C2H5)2": {"spin": "singlet", "reacting_bonds": ["Zn–C 1.96 Å, order 0.97"], "charges_e": ["Zn +0.48"], "dipole_D": 0.13, "symmetry_number": 2}, "BCl2CH2CH3": {"spin": "singlet", "reacting_bonds": ["B–C 1.56 Å, order 1.15"], "charges_e": ["B +0.18"], "dipole_D": 1.57, "symmetry_number": 1}, "Zn(C2H5)Cl": {"spin": "singlet", "reacting_bonds": ["Zn–Cl 2.11 Å, order 1.02"], "charges_e": ["Zn +0.50"], "dipole_D": 2.61, "symmetry_number": 1}}, "reaction_enthalpy_at_298_K_kJ_mol": {"ωB97M-V": -114.2, "PW6B95-D3(BJ)": -113.3, "PBE0-D3(BJ)": -113.1, "r²SCAN-D4": -111.6, "CCSD(T)": -109.6, "range": "4.6 kJ/mol, 4% of their mean size", "signs": "agree"}, "of_which_zero_point_kJ_mol": 4.0, "reaction_entropy_at_298_K_J_mol_K": 5.3, "ωB97M-V_reaction_free_energy_at_1_bar_kJ_mol": {"100 °C": -116.2, "200 °C": -116.8, "300 °C": -117.3, "400 °C": -117.8}, "paths": [{"whole_spin": "singlet", "tries": 176, "path": "The lowest found. A lower one may exist.", "stages": [{"imaginary_mode_cm-1": "281i", "enthalpy_over_the_free_reactants_at_298_K_kJ_mol": {"ωB97M-V": 13.1, "PW6B95-D3(BJ)": 10.5, "PBE0-D3(BJ)": 10.1, "r²SCAN-D4": 7.6, "CCSD(T)": 12.6, "range": "5.5 kJ/mol, 51% of their mean size", "signs": "agree"}, "of_which_zero_point_kJ_mol": 2.4, "entropy_at_298_K_J_mol_K": -174.1, "parting": ["B–Cl 1.79 Å, order 1.18", "Zn–C 2.01 Å, order 0.81"], "forming": ["B–C 2.49 Å, order 0.20", "Zn–Cl 2.77 Å, order 0.14"], "other_bonds_between_the_two": ["Cl–Zn 2.81 Å, order 0.13"], "charge_on_the_first_reactants_atoms_e": -0.03, "structure_Å": "Cl 0.00 0.00 0.00; B 1.00 1.20 -0.87; Cl 1.61 0.71 -2.47; Cl 1.99 2.27 0.11; Zn -1.16 1.15 -2.25; C -0.66 2.94 -1.48; H -1.23 3.42 -2.31; H 0.33 3.40 -1.57; C -1.33 3.28 -0.15; H -2.37 2.90 -0.10; H -0.79 2.85 0.71; H -1.38 4.37 0.02; C -2.11 -0.28 -3.18; H -2.50 0.11 -4.14; H -3.01 -0.53 -2.58; C -1.26 -1.53 -3.42; H -0.39 -1.32 -4.06; H -1.84 -2.34 -3.91; H -0.87 -1.95 -2.47"}]}], "rates": {"°C": [100, 200, 300, 400], "log10_rate_constant_cm3_per_molecule_and_s": {"ωB97M-V": [-17.4, -16.9, -16.5, -16.2], "PW6B95-D3(BJ)": [-17.0, -16.6, -16.3, -16.0], "PBE0-D3(BJ)": [-17.0, -16.6, -16.2, -16.0], "r²SCAN-D4": [-16.6, -16.3, -16.0, -15.8], "CCSD(T)": [-17.3, -16.8, -16.5, -16.2], "range": [0.8, 0.6, 0.5, 0.4]}, "ωB97M-V_log10_chance_per_collision": [-7.9, -7.4, -7.1, -6.8], "ωB97M-V_limited_at_300_°C_by": "a saddle", "ωB97M-V_tunnelling_factor_at_the_highest_saddle": [1.1, 1.0, 1.0, 1.0]}, "run_times": ["search over shapes, conformers and spins, with the learned potential OrbMol-v2, 4 runs (4 to 15 atoms): 11 to 30 s each on 4 vCPUs (AMD EPYC).", "ωB97X-D3(BJ) relaxations and vibrations, and single points in four functionals, in PySCF, 2 runs (4 to 9 atoms): 66 to 205 s each on 4 vCPUs (AMD EPYC).", "ωB97X-D3(BJ) relaxations and vibrations, and single points in four functionals, in PySCF, 2 runs (10 to 15 atoms): 192 to 303 s each on 8 vCPUs (AMD EPYC, Intel Xeon).", "search for a reaction's path, with the learned potential OrbMol-v2, 2 runs (19 atoms): 315 to 664 s each on 16 vCPUs (AMD EPYC, Intel Xeon).", "ωB97X-D3(BJ) saddle search and vibrations, and single points in four functionals, in PySCF (19 atoms): 1,641 s on 8 vCPUs (AMD EPYC).", "CCSD(T) in a triple-zeta basis, and MP2 in that and a quadruple-zeta one, in PySCF (19 atoms): 7,338 s on 32 vCPUs (AMD EPYC).", "CCSD(T) in a triple-zeta basis, and MP2 in that and a quadruple-zeta one, in PySCF (4 atoms): 63 s on 4 vCPUs (AMD EPYC).", "CCSD(T) in a triple-zeta basis, and MP2 in that and a quadruple-zeta one, in PySCF (15 atoms): 1,568 s on 16 vCPUs (AMD EPYC).", "CCSD(T) in a triple-zeta basis, and MP2 in that and a quadruple-zeta one, in PySCF, 2 runs (9 to 10 atoms): 321 to 350 s each on 8 vCPUs (AMD EPYC)."]}